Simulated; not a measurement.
{"series": "Adsorption of the methylaluminium chlorides on Si(111), with one H on each top Si atom", "what_changes": "the number of Cl", "about": "These values are gathered from the members' own records, and the series may have further members that aren't given here. A pair of members is compared in the methods that have both. The methods disagree on it if two put it in opposite orders, each by more than any stated margin, and it's otherwise too close to tell if one is within that margin. Signs are counted likewise. A percentage is null where the mean size is within the margin. Agreement between methods doesn't show that they're right.", "quantities": [{"quantity": "adsorption energy, in eV", "methods_and_checks": ["Plane-wave PAW DFT, with one adsorbate in a periodic slab's cell. A learned potential proposed the poses, r²SCAN+rVV10 relaxed the best, and the other functionals took its lowest structure, which they relaxed again on metals and left as it was elsewhere, so another form may be lower in them. Each value is for the lowest structure found in which the adsorbate stays whole, counted from the clean slab and the free adsorbate, and is negative for binding. A member that reacted in every start, or in effect in its lowest structure, is missing. Reactions weren't searched for and no barrier was calculated, so a member with no remark on a lower product may be only metastable too. Members can also differ in their cell, as each one's coverage shows, and unlike surfaces in their slab's thickness and in how fully they're ended."], "members": [{"member": "AlMe3", "note": "0.9 per nm²; Al partly bonded to the surface's H at 2.08 Å; counted from the monomer, though its vapour can be largely dimers; its class is unchecked against measurements", "r²SCAN+rVV10": -0.4, "rev-vdW-DF2": -0.42, "RPBE-D3": -0.41, "HSE06-D3": -0.55, "ωB97M-V": -0.45}, {"member": "AlMe2Cl", "note": "0.9 per nm²; Al partly bonded to the surface's H at 2.01 Å; counted from the monomer, though its vapour can be largely dimers; its class is unchecked against measurements", "r²SCAN+rVV10": -0.44, "rev-vdW-DF2": -0.46, "RPBE-D3": -0.45, "HSE06-D3": -0.61, "ωB97M-V": -0.48}, {"member": "AlMeCl2", "note": "0.9 per nm²; Al partly bonded to the surface's H at 1.91 Å; counted from the monomer, though its vapour can be largely dimers; its class is unchecked against measurements", "r²SCAN+rVV10": -0.51, "rev-vdW-DF2": -0.53, "RPBE-D3": -0.52, "HSE06-D3": -0.7, "ωB97M-V": -0.55}, {"member": "AlCl3", "note": "0.9 per nm²; Al partly bonded to the surface's H at 1.83 Å; counted from the monomer, though its vapour can be largely dimers; its class is unchecked against measurements", "r²SCAN+rVV10": -0.62, "rev-vdW-DF2": -0.62, "RPBE-D3": -0.61, "HSE06-D3": -0.82, "ωB97M-V": -0.64}], "agreement": {"margin": 0.05, "all methods": {"on_each_member's_sign": {"agree": 4, "disagree": 0}, "on_each_pair's_order": {"agree": 5, "disagree": 0, "too_close_to_tell": 1}}, "rev-vdW-DF2 against r²SCAN+rVV10": {"on_each_member's_sign": {"agree": 4, "disagree": 0}, "on_each_pair's_order": {"agree": 5, "disagree": 0, "too_close_to_tell": 1}, "mean_difference": -0.015, "mean_absolute_difference_as_percent_of_the_mean_size": 3.0, "mean_absolute_difference_in_changes_between_members_as_percent_of_their_mean_size": 8.2}, "RPBE-D3 against r²SCAN+rVV10": {"on_each_member's_sign": {"agree": 4, "disagree": 0}, "on_each_pair's_order": {"agree": 5, "disagree": 0, "too_close_to_tell": 1}, "mean_difference": -0.005, "mean_absolute_difference_as_percent_of_the_mean_size": 2.0, "mean_absolute_difference_in_changes_between_members_as_percent_of_their_mean_size": 8.2}, "HSE06-D3 against r²SCAN+rVV10": {"on_each_member's_sign": {"agree": 4, "disagree": 0}, "on_each_pair's_order": {"agree": 5, "disagree": 0, "too_close_to_tell": 1}, "mean_difference": -0.177, "mean_absolute_difference_as_percent_of_the_mean_size": 36.0, "mean_absolute_difference_in_changes_between_members_as_percent_of_their_mean_size": 23.3}, "ωB97M-V against r²SCAN+rVV10": {"on_each_member's_sign": {"agree": 4, "disagree": 0}, "on_each_pair's_order": {"agree": 5, "disagree": 0, "too_close_to_tell": 1}, "mean_difference": -0.0375, "mean_absolute_difference_as_percent_of_the_mean_size": 7.6, "mean_absolute_difference_in_changes_between_members_as_percent_of_their_mean_size": 12.3}}}]}